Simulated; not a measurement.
{"subject": "a clean grain boundary", "material": "CoSi2 (fluorite)", "boundary": "Σ5 (210)[001] symmetric tilt boundary", "method": "Plane-wave PAW DFT in our DFT code, at 0 K, without vibrations or spin–orbit coupling, with r²SCAN from a ferromagnetic start, as it made the boundary magnetic. The cell is a periodic bicrystal of 72 atoms, with two equivalent boundaries about 14 Å apart. r²SCAN relaxed its atoms (to 0.01 eV/Å, from a shaken start in place of the program's test for saddles) and its third vector, with the other two held at r²SCAN's bulk lattice. The boundary's energy is the bicrystal's excess over the perfect crystal, on the same k-points in the plane. The work of separation is the energy to part one boundary into two faces in the same repeat, so it has no plastic work and no larger reconstruction. The faces are as the cut leaves them, and may keep part of the boundary. r²SCAN relaxed the faces on a coarser mesh, and their energy is on the bicrystal's. The values in PBEsol and RPBE are single points on r²SCAN's structures, scaled evenly to each method's own bulk volume. The bicrystal's mesh has 112 k-points, a Gaussian smearing of 0.15 eV is extrapolated to none, and the smooth cutoff's middle is 510 eV in r²SCAN, 450 eV in PBEsol and 450 eV in RPBE. The search for lower electronic states was on for these energies.", "search": "Potentials only proposed the structures. 8,655 trials, many with annealing, varied the grains' slide and the boundary's number of atoms, in repeats of up to 3 coincidence cells, at the crystal's own composition. Most ran on the learned potential NEP89, and the learned potential PET-MAD ranked the best. The first two searches, which were independent, did not end on the same energy. r²SCAN relaxed 5 candidates, and this is the lowest that ended soundly, or the simplest within 0.003 J/m² plus 0.7% of it. The cut is the weakest that the potential found among 48 flat and wavy ones, with the two weakest compared in r²SCAN.", "lab_check": "Our energies of conducting compounds' boundaries have no lab check, as we found no usable measurement.", "our_tests": "These are of samples from all our crystals. Of 62 boundaries searched again, about three times as long and from other seeds, 4 fell by 3 to 5% in energy and no other by over 1%. In 30, grains 1.7 times as thick changed the energy by 1.3% on average (at most 6.5%), and the excess volume by 0.03 Å (10% of its mean). Relaxing 13 again, with no symmetry and the program's own tolerances and test for saddles, left 12 within 0.5%, while one grain of the other transformed. On six, VASP's r²SCAN was within 3% of our DFT code's in the work of separation, and in the energy within 4%, or 0.003 J/m² for a twin of 0.02.", "doubts": ["Its work of separation is an upper bound, as a larger repeat or a further search may find a weaker cut.", "In r²SCAN and RPBE the bicrystal is spin-polarised.", "Some of these results are doubtful; see the notes after them."], "geometry": {"relation": "The upper grain is the lower one turned by 180° about the boundary's normal.", "disorientation_deg": 36.9, "lower_grain's_directions": {"x": "[001]", "y": "[1-20]"}, "r²SCAN_lattice_constants_A": [5.316, 5.316, 5.316], "in_series": ["symmetric tilt about [001], at 53.1° (the tilt angle, which is 0° on (100))", "symmetric tilt about [11-2], at 101.5° (the tilt angle, which is 0° on (1-10))", "the misorientation of the (310) twin, on other planes through [001], at 45.0° (the plane's inclination to (310))"]}, "boundary_energy_J_m2": {"r²SCAN": 0.944, "PBEsol": 0.839, "RPBE": 0.799}, "work_of_separation_J_m2": {"r²SCAN": 3.23, "PBEsol": 3.39, "RPBE": 2.59}, "agreement": "The methods agree on the sign of the boundary's energy, and span 15% of r²SCAN's value. The methods agree on the sign of the work of separation, and span 25% of r²SCAN's value.", "r²SCAN_form": {"about": "A bond joins unlike atoms within 2.88 Å, so any between like atoms go uncounted. An atom is disturbed if its nearest shells, of twelve or more atoms, lie, as a root mean square, over a tenth of the shortest bond from their places in either grain. A hole's radius is the distance from its middle to the nearest nucleus. Counts are for one boundary.", "excess_volume_A3_per_A2": -0.14, "repeat_in_coincidence_cells": 1, "repeat's_area_A2": 31.6, "the_boundary's_plane_is": "no mirror or glide plane", "disturbed_atoms_per_nm2": 50.6, "net_bonds_missing_per_nm2": -6.3, "bonds_cut_in_separation_per_nm2": 19.0, "shortest_distances_A": {"bicrystal": {"Co–Co": 2.56, "Co–Si": 2.2, "Si–Si": 2.38}, "bulk": {"Co–Co": 3.76, "Co–Si": 2.3, "Si–Si": 2.66}}, "roomiest_hole's_radius_A": {"bicrystal": 2.45, "bulk": 2.3}}, "r²SCAN_sites": {"about": "The 12 most disturbed of the boundary's unlike sites, and then the bulk's.", "columns": ["element", "height_over_the_boundary_A", "in_each_repeat", "bonds", "shortest_bond_A", "mean_bond_A", "voronoi_volume_A3", "bader_charge_e", "moment_muB"], "rows": [["Co", -3.3, 1, 8, 2.39, 2.42, 10.3, -0.14, 0.48], ["Co", 0.78, 1, 10, 2.35, 2.49, 12.2, -0.44, 0.01], ["Si", 0.77, 2, 3, 2.26, 2.31, 14.1, 0.27, 0.0], ["Si", -0.42, 2, 3, 2.24, 2.33, 13.6, 0.29, 0.0], ["Co", -1.05, 1, 8, 2.3, 2.31, 10.3, -1.0, -0.02], ["Si", 1.96, 2, 3, 2.2, 2.31, 13.7, 0.37, 0.0], ["Co", 2.51, 1, 8, 2.26, 2.29, 10.4, -1.12, 0.0], ["Co", -2.05, 1, 8, 2.24, 2.3, 10.2, -1.06, 0.01], ["Co", 3.59, 1, 8, 2.2, 2.3, 10.5, -1.16, 0.0], ["Si", -1.37, 2, 5, 2.29, 2.39, 12.8, 0.42, -0.01], ["Si", 3.04, 2, 4, 2.27, 2.39, 13.8, 0.48, 0.0], ["Si", -2.74, 2, 5, 2.28, 2.32, 12.4, 0.59, -0.01], ["Co", "bulk", null, 8, 2.3, 2.3, 10.6, -1.16, 0.0], ["Si", "bulk", null, 4, 2.3, 2.3, 13.5, 0.58, 0.0]]}, "r²SCAN_other_forms": [{"repeat_in_coincidence_cells": 1, "boundary_energy_J_m2": 0.972, "excess_volume_A3_per_A2": -0.14}, {"repeat_in_coincidence_cells": 3, "boundary_energy_J_m2": 1.063, "excess_volume_A3_per_A2": 0.05}], "r²SCAN_structure": {"about": "The relaxed bicrystal, in Cartesian Å. One boundary lies at z = 14.13, and the other at about 0.", "cell": [[5.316, 0.0, 0.0], [-2.658, 5.943, 0.0], [0.0, 0.0, 28.252]], "atoms": ["Si 1.28 2.23 0.77", "Si 4.03 2.23 0.77", "Co 0.00 4.20 0.78", "Si -1.27 5.89 1.96", "Si 1.27 5.89 1.96", "Co 2.66 1.78 2.51", "Si -1.32 3.55 3.04", "Si 1.32 3.55 3.04", "Co 2.66 5.34 3.59", "Si 1.33 1.18 4.31", "Si 3.98 1.18 4.31", "Co 0.00 2.98 4.80", "Si -1.34 4.75 5.43", "Si 1.34 4.75 5.43", "Co 2.66 0.58 6.08", "Si 1.32 2.38 6.63", "Si 4.00 2.38 6.63", "Co 2.66 4.18 7.20", "Si 1.32 0.00 7.83", "Si 3.99 0.00 7.83", "Co 0.00 1.81 8.49", "Si -1.39 3.58 8.95", "Si 1.39 3.58 8.95", "Co 0.00 5.26 9.64", "Si 1.39 1.13 10.19", "Si 3.93 1.13 10.19", "Co 0.00 2.97 10.82", "Co 2.66 2.97 10.88", "Si 1.41 4.85 11.38", "Si -1.41 4.85 11.38", "Co 0.00 0.73 12.08", "Si 3.90 2.39 12.76", "Si 1.42 2.39 12.76", "Co 0.00 4.18 13.07", "Si 1.38 0.06 13.71", "Si 3.93 0.06 13.71", "Si 1.38 3.72 14.90", "Si -1.38 3.72 14.90", "Co 2.66 1.74 14.90", "Si 3.93 0.06 16.09", "Si 1.39 0.06 16.09", "Co 0.00 4.17 16.63", "Si 3.98 2.39 17.17", "Si 1.34 2.39 17.17", "Co 0.00 0.60 17.71", "Si 1.32 4.76 18.43", "Si -1.32 4.76 18.43", "Co 2.66 2.97 18.93", "Si 3.99 1.19 19.55", "Si 1.32 1.19 19.55", "Co 0.00 5.36 20.20", "Si 1.34 3.56 20.75", "Si -1.34 3.56 20.75", "Co 0.00 1.77 21.32", "Si 1.34 5.94 21.96", "Si -1.34 5.94 21.96", "Co 2.66 4.14 22.62", "Si 4.05 2.37 23.08", "Si 1.27 2.37 23.08", "Co 2.66 0.68 23.76", "Si 1.27 4.81 24.31", "Si -1.27 4.81 24.31", "Co 2.66 2.98 24.95", "Co 0.00 2.97 25.01", "Si 1.25 1.09 25.51", "Si 4.06 1.09 25.51", "Co 2.66 5.22 26.20", "Si -1.24 3.55 26.89", "Si 1.24 3.55 26.89", "Co 2.66 1.77 27.20", "Si 1.28 5.88 27.83", "Si -1.28 5.88 27.83"]}, "notes_on_the_results": {"doubts": ["So one of another composition may be lower.", "Few or none of the search's random starts led straight to this form, so a lower one may well exist.", "In r²SCAN and RPBE the cleaved cell is spin-polarised."]}, "run_times": ["search for the boundary's low forms, on the learned potential NEP89 (in LAMMPS) and the learned potential PET-MAD, 5 runs: 1,300 to 1,622 s each on 16 vCPUs (AMD EPYC, Intel Xeon).", "r²SCAN relaxation of the bulk, in our DFT code (3 atoms): 19 s on 16 vCPUs (AMD EPYC).", "r²SCAN relaxation of one form of the boundary, with single points of it and of the perfect crystal, in our DFT code, 6 runs (60 to 120 atoms): 104 to 442 s each on 16 vCPUs (AMD EPYC).", "r²SCAN relaxation of one form of the boundary, with single points of it and of the perfect crystal, in our DFT code, 4 runs (72 to 180 atoms): 241 to 996 s each on 32 vCPUs (AMD EPYC).", "choice of the supercell (216 atoms): 2 s on 16 vCPUs (Intel Xeon).", "r²SCAN relaxation of the boundary's supercell, in our DFT code, 2 runs (216 atoms): 59 to 137 s each on 16 vCPUs (AMD EPYC).", "search for the weakest cut, on the learned potential PET-MAD, 2 runs (72 atoms): 72 to 88 s each on 16 vCPUs (AMD EPYC).", "r²SCAN relaxation and single point of the cleaved cell, in our DFT code, 2 runs (72 atoms): 1,418 to 1,488 s each on 16 vCPUs (AMD EPYC).", "r²SCAN single points of the bicrystal and the perfect crystal, in our DFT code (72 atoms): 675 s on 16 vCPUs (AMD EPYC).", "r²SCAN single points of the bicrystal and the perfect crystal, in our DFT code, 3 runs (60 to 180 atoms): 268 to 529 s each on 32 vCPUs (AMD EPYC).", "r²SCAN relaxation and single point of the cleaved cell, in our DFT code, 2 runs (72 atoms): 452 to 519 s each on 32 vCPUs (AMD EPYC).", "PBEsol relaxation of the bulk, in our DFT code (3 atoms): 15 s on 16 vCPUs (AMD EPYC).", "PBEsol single points of the bicrystal and the perfect crystal, in our DFT code (72 atoms): 382 s on 16 vCPUs (AMD EPYC).", "PBEsol single point of the cleaved cell, in our DFT code (72 atoms): 340 s on 16 vCPUs (AMD EPYC).", "RPBE relaxation of the bulk, in our DFT code (3 atoms): 15 s on 16 vCPUs (AMD EPYC).", "RPBE single points of the bicrystal and the perfect crystal, in our DFT code (72 atoms): 340 s on 16 vCPUs (AMD EPYC).", "RPBE single point of the cleaved cell, in our DFT code (72 atoms): 246 s on 16 vCPUs (AMD EPYC)."]}